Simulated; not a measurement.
{"formula": "Ba2PH", "space_group": "P2_1/c", "property": "orbital make-up of the electronic states", "method": {"name": "r²SCAN+rVV10, with Löwdin's projections of the states", "program": "our DFT code", "known_error": "In our tests on 61 crystals, our DFT code and VASP agreed within 0.05 eV on a centre and 1 point on a share nine times in ten, but another choice of orbitals often changes a share by 10 to 60% of itself, and typically moves a centre by 0.1 eV, or by 0.3 for an early metal's d and 0.7 for a metal's p."}, "notes": ["Our DFT code projects the states on free atoms' orbitals, made orthogonal by Löwdin's method, and our own script averages over energy, so counts and shares are approximate.", "A shell's centre is the mean energy of the middle 80% of its filled states, over all its element's atoms, and its marks are the means around their 10% and 90% points. Its count includes its share of the bonds, so a formally empty shell has one too.", "Energies are from the valence-band top, and states are counted down to −12 eV, or −17 for Ba 5p and P 3p. A shell may have gaps between its marks, so its centre is a mean and needn't be a level. Weight in a distant band can pull a mark far out, and the centre too.", "The shares of the highest filled and the lowest empty state are means over any states that are degenerate with them. Those within 0.3 eV can differ, since a flatter band nearby can outweigh that state.", "The rest of the states lies in shells that aren't named, such as most elements' outer s, or in no orbital, as between the atoms. Most metals' empty p shells aren't projected on, so their neighbours' counts and shares take in part of that weight.", "The empty d shell of Ba is projected on for the shares, and not for the counts.", "The d shell of Ba is wide enough to take in part of the neighbours' states, so its weight in the filled states can be too high.", "These states are calculated without spin–orbit coupling, which would split Ba 5p.", "The remaining notes are on the crystal's structure and ground state.", "The gap in r²SCAN+rVV10 is typically 20 to 30% too narrow, by our tests."], "structure": {"cell": {"a": 7.656, "b": 8.421, "c": 7.456, "beta": 103.88}, "sites": [["Ba", "4e", 0.0743, 0.1223, 0.2667], ["Ba", "4e", 0.4182, 0.7379, 0.4804], ["P", "4e", 0.2986, 0.0591, 0.6903], ["H", "4e", 0.1411, 0.6578, 0.6334]], "relaxed_in": "r²SCAN+rVV10", "starting_structure": "a guess, made by putting other elements into another crystal's structure, and relaxing or resizing it with learned potentials"}, "values": {"filled_shells": {"Ba 5p": {"electrons_per_atom": 6.0, "centre_eV": -13.03, "lower_mark_eV": -13.5, "upper_mark_eV": -12.6}, "P 3p": {"electrons_per_atom": 5.0, "centre_eV": -0.75, "lower_mark_eV": -1.4, "upper_mark_eV": -0.3}, "H 1s": {"electrons_per_atom": 1.6, "centre_eV": -2.72, "lower_mark_eV": -3.1, "upper_mark_eV": -1.7}}, "shares_within_0.3_eV_of_the_valence_band_top_percent": {"P 3p": 77, "Ba 5d": 15, "H 1s": 1, "the rest": 6}, "shares_within_0.3_eV_of_the_conduction_band_bottom_percent": {"Ba 5d": 87, "P 3p": 5, "H 1s": 1, "the rest": 7}, "shares_of_the_highest_filled_state_percent": {"P 3p": 85, "Ba 5d": 9, "the rest": 5}, "shares_of_the_lowest_empty_state_percent": {"Ba 5d": 93, "P 3p": 2, "H 1s": 1, "the rest": 4}}, "ground_state": {"method": "r²SCAN+rVV10", "program": "our DFT code", "energy_above_hull_meV_per_atom": 9, "magnetic_order": "none"}, "notes_on_the_results": {"notes": ["The highest energy at which Ba 5p holds most of the states is −12.47 eV, and the next band begins 4.00 eV above that."]}, "run_times": {"this_property": ["Our DFT code, r²SCAN+rVV10 single point with density of states, 2 runs (16 atoms, 48 k-points, 448-point k-mesh for the density of states): 61 to 67 s each on 16 vCPUs (Intel Xeon).", "Of these, the runs added for the analysis of the shells (methods run: r²SCAN+rVV10) used 18 vCPU-minutes.", "Of these, the runs added for the analysis of the band edges (methods run: r²SCAN+rVV10) used 16 vCPU-minutes.", "A calculation may also rest on runs that weren't added for it."]}}